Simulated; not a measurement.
{"reaction": "IrCp(CO) + CH3OH → IrH(CH3O)Cp(CO)", "what": "Oxidative addition in the gas: the metal inserts into the O–H bond of CH3OH.", "abbreviations": {"Cp": "cyclopentadienyl, C5H5"}, "about": "One reaction of two uncharged molecules in the gas. The first is a precursor for atomic layer or chemical vapour deposition, a fragment of one or the product of its earlier exchanges, and the other a co-reactant, etchant, by-product or radical that it may meet. Such reactions run where doses overlap, and are only analogues of those on a surface. The reaction was listed by rule, so the same pair may react faster in another way, and its molecules may never have been made. Each is taken as a monomer, though some, such as BH3 and many of Al's, dimerise. Formulas show which atoms are joined, and no multiple bonds.", "method": {"program": "PySCF 2.15.1, in Gaussian basis sets with density fitting. Elements beyond Kr have scalar-relativistic core potentials, and lighter ones no relativity.", "search": "The learned potential OrbMol-v2 searched each molecule's shapes, conformers and spins. It sought the path from random guesses with the bonds half made, and by drawing the free molecules together, and followed each saddle down on both sides. Isomers of one complex are taken to interconvert freely.", "structures": "The lowest few forms of each molecule and the lowest path's saddles were relaxed in ωB97X-D3(BJ), in def2-TZVP with def2-SVP on C and H. So were that path's intermediates, and the reactants' complex and the deepest one where the potential binds them by over 34 kJ/mol, in one whole spin. That functional also gave the harmonic vibrations (by finite differences), the dipoles, the Mayer bond orders and the Hirshfeld charges, whose free atoms are spherical, spin-restricted Hartree–Fock ones.", "energies": "Single points on those structures in def2-TZVPD, with no counterpoise correction. ωB97M-V is the main method, and each molecule has the spin that is lowest in it. Open shells are unrestricted, and so is a singlet saddle, pair's complex or molecule with a partly filled d shell, where ωB97X-D3(BJ) finds that lower. Those states were tested for stability only in that functional, from which the others start. The d⁰ molecules of Cr, Ru and Os were tested too, unless a doubt says otherwise, but are taken as open shells only where all four functionals prefer that by 8 kJ/mol or more, since exact exchange favours it. Other singlet molecules are restricted and untested. r²SCAN has no exact exchange, and usually puts barriers too low. Spin–orbit coupling is left out, but for the levels of free O, OH and halogen atoms, which are from separate first-order PBE0 runs in our DFT code.", "CCSD(T)": "On restricted Hartree–Fock orbitals with a frozen core, in def2-TZVPP, plus MP2's change on going to def2-QZVPP. It isn't extrapolated to a complete basis. Transition metals' outer s and p shells, and the d shells of Ga to Br and In to I, are correlated in these valence bases with no counterpoise correction, which overbinds their saddles and complexes (by up to 26 kJ/mol, or 39%, in a few tests in MP2).", "thermal_terms": "Ideal gases at 1 bar, of rigid rotors with unscaled harmonic vibrations, each in one conformer. The entropy of modes under about 100 cm⁻¹ is damped by Grimme's formula. All the methods share these terms.", "rates": "Transition-state theory from the free reactants over each saddle, with Eckart's tunnelling. That is in series with their meeting, as hard spheres 5 Å across, and with the products' parting, by detailed balance with such a meeting (or for a single product, with its falling apart at kT/h). They're forward rates, in the limit of high pressure, with any complex in a steady state. An error of 10 kJ/mol changes one eightfold at 300 °C. The shared entropies' error can be tenfold too, and isn't in the spread."}, "known_errors": ["Against measurements on small molecules, ωB97M-V missed three of our five marks. Its reaction enthalpies are off by 7 kJ/mol on average (8%) in 27 cases with no transition metal, which passed, and by 20 (24%) in 14 with one, which missed. Its 16 rates of abstraction are off threefold on average, which passed. Its 12 other rates are off twentyfold, and their changes between like cases by 106%, which missed. The worst are its only two of transition metals: Ti(NMe2)4 with NH3 is ten million times too slow, for no known reason, and Fe(CO)4 with H2, which changes spin, 20,000 times too fast. Its 20 activation energies are off by 7 kJ/mol (42%), which missed. In that order CCSD(T), which lacks that Ti case, is off by 6%, 16%, elevenfold, eightfold and 21%. Four more cases have no calculated rate. Nearly all the rates are of silanes and germanes, and none is of Mo, W, Ru, Rh or Ir, nor of an exchange between centres, a silylation, an addition to an oxo or a transfer of O.", "In 47 random cases with a rate, most of them small, a separate search from other random starts gave one over ten times higher in 1 (2%), by 300,000 times, and over ten times lower in 2.", "DFT refines only the potential's lowest saddle for a stage, unless that fails. "], "molecules": {"IrCp(CO)": {"spin": "triplet", "other_spins_over_it_kJ_mol": {"singlet, as one determinant that mixes spins (⟨S²⟩ is 0.56 in ωB97M-V), so the pure spin's gap can be twice this": {"ωB97M-V": 9.7, "PW6B95-D3(BJ)": 6.1, "PBE0-D3(BJ)": 8.6, "r²SCAN-D4": 11.7}}, "charges_e": ["Ir +0.03"], "dipole_D": 2.92, "symmetry_number": 1}, "CH3OH": {"spin": "singlet", "reacting_bonds": ["O–H 0.96 Å, order 0.98"], "charges_e": ["O -0.26"], "dipole_D": 1.78, "symmetry_number": 1}, "IrH(CH3O)Cp(CO)": {"spin": "singlet", "reacting_bonds": ["Ir–O 2.01 Å, order 0.69", "Ir–H 1.58 Å, order 0.88"], "charges_e": ["Ir +0.21"], "dipole_D": 3.76, "symmetry_number": 1}}, "the_parted_bond_in_the_product": "O–H 2.46 Å, order 0.00", "reaction_enthalpy_at_298_K_kJ_mol": {"ωB97M-V": -133.7, "PW6B95-D3(BJ)": -128.7, "PBE0-D3(BJ)": -131.3, "r²SCAN-D4": -143.0, "CCSD(T)": -148.7, "range": "20.0 kJ/mol, 15% of their mean size", "signs": "agree"}, "of_which_zero_point_kJ_mol": 1.5, "reaction_entropy_at_298_K_J_mol_K": -184.1, "ωB97M-V_reaction_free_energy_at_1_bar_kJ_mol": {"100 °C": -64.6, "200 °C": -45.7, "300 °C": -26.9, "400 °C": -8.2}, "paths": [{"whole_spin": "singlet", "tries": 264, "path": "The lowest found. A lower one may exist.", "stages": [{"saddle_between": "the reactants' complex and the product, by descents on the potential, whose saddle is like this one", "imaginary_mode_cm-1": "1309i", "enthalpy_over_the_free_reactants_at_298_K_kJ_mol": {"ωB97M-V": -36.9, "PW6B95-D3(BJ)": -36.8, "PBE0-D3(BJ)": -41.2, "r²SCAN-D4": -53.0, "CCSD(T)": -56.9, "range": "20.1 kJ/mol, 45% of their mean size", "signs": "agree"}, "of_which_zero_point_kJ_mol": -4.2, "entropy_at_298_K_J_mol_K": -184.2, "parting": ["O–H 1.32 Å, order 0.37"], "forming": ["Ir–O 2.11 Å, order 0.45", "Ir–H 1.66 Å, order 0.58"], "charge_on_the_first_reactants_atoms_e": 0.08, "structure_Å": "Ir 0.00 0.00 0.00; C 1.24 -0.02 1.83; H 1.84 0.83 2.14; C 1.65 -1.07 0.93; H 2.64 -1.15 0.47; C 0.62 -2.08 0.89; H 0.65 -3.01 0.33; C -0.46 -1.59 1.64; H -1.44 -2.06 1.75; C -0.09 -0.31 2.22; H -0.72 0.28 2.89; C 0.69 0.37 -1.67; O 1.18 0.58 -2.69; C -2.32 0.84 -1.76; H -2.30 -0.15 -2.25; H -3.35 1.24 -1.79; H -1.67 1.52 -2.34; O -1.93 0.75 -0.40; H -0.84 1.43 -0.11"}]}, {"whole_spin": "triplet", "tries": 328, "path": "None was found, which doesn't show that the reaction is slow."}], "rates": {"whole_spin": "singlet", "caution": "Some of these results are doubtful; see the notes after them.", "°C": [100, 200, 300, 400], "log10_rate_constant_cm3_per_molecule_and_s": {"ωB97M-V": [-10.9, -11.8, -12.4, -12.8], "PW6B95-D3(BJ)": [-10.9, -11.8, -12.4, -12.8], "PBE0-D3(BJ)": [-10.3, -11.3, -12.0, -12.4], "r²SCAN-D4": [-9.5, -10.1, -10.9, -11.5], "CCSD(T)": [-9.4, -9.8, -10.6, -11.2], "range": [1.5, 2.0, 1.8, 1.6]}, "ωB97M-V_log10_chance_per_collision": [-1.5, -2.5, -3.1, -3.5], "ωB97M-V_limited_at_300_°C_by": "a saddle", "ωB97M-V_tunnelling_factor_at_the_highest_saddle": [1.0, 1.0, 1.0, 1.0], "notes_on_the_results": {"caution": ["The triplet path has no rate, and may lie lower, so the real rate may be far higher than the one given."]}}, "doubts": ["A single product has to lose its energy in collisions, so at a reactor's low pressure the rate can be far lower, or the product may fall apart in another way.", "An open 5d shell has strong spin–orbit coupling, which is left out, and can move these energies by tens of kJ/mol.", "Some of these results are doubtful; see the notes after them."], "notes_on_the_results": {"doubts": ["The rate is the singlet path's, which the reactants in their lowest spins can reach only by a change of spin. That crossing wasn't calculated, and can make it far slower.", "Its highest saddle lies below the free reactants in electronic energy, where transition-state theory overstates the rate. No barrier was sought on the way into the complex before it.", "The triplet path has no rate, and may lie lower, so the real rate may be far higher than the one given."]}, "run_times": ["search over shapes, conformers and spins, with the learned potential OrbMol-v2, 3 runs (6 to 19 atoms): 12 to 107 s each on 4 vCPUs (AMD EPYC, Intel Xeon).", "ωB97X-D3(BJ) relaxations and vibrations, and single points in four functionals, in PySCF, 2 runs (13 to 19 atoms): 1,896 to 1,919 s each on 8 vCPUs (AMD EPYC).", "ωB97X-D3(BJ) relaxations and vibrations, and single points in four functionals, in PySCF (6 atoms): 31 s on 4 vCPUs (AMD EPYC).", "search for a reaction's path, with the learned potential OrbMol-v2, 6 runs (19 atoms): 357 to 1,561 s each on 16 vCPUs (AMD EPYC, Intel Xeon).", "ωB97X-D3(BJ) saddle search and vibrations, and single points in four functionals, in PySCF (19 atoms): 1,813 s on 8 vCPUs (AMD EPYC).", "CCSD(T) in a triple-zeta basis, and MP2 in that and a quadruple-zeta one, in PySCF, 3 runs (13 to 19 atoms): 7,617 to 8,155 s each on 32 vCPUs (AMD EPYC, Intel Xeon).", "CCSD(T) in a triple-zeta basis, and MP2 in that and a quadruple-zeta one, in PySCF (6 atoms): 21 s on 4 vCPUs (AMD EPYC)."]}